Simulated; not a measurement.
{"title": "Diffusion of Br through Pt, as an interstitial", "series": ["Br in elemental metals, between the sites", "Light impurities in Pt, between the sites"], "method": "Plane-wave PAW DFT in VASP 6.6.1, in a neutral periodic cell of the ideal crystal, of fixed size, with no spin–orbit coupling. The supercells have no spin, though PBEsol tested the guest's main structures for a moment. The learned potentials PET-OMat-S 1.0 and PET-MAD-S 1.6 proposed structures and shaped the optimiser's steps, and give none of the values. r²SCAN relaxed them with quicker settings: a coarse 2×2×2 k-mesh, a smearing of 0.2 eV, a cutoff of 400 eV, and softer PAW datasets, some with fewer semicore shells. Those also gave the guest's force constants, by central differences with the host held still. Its final energies are single points at 500 eV, with the recommended or harder datasets, on a 5×5×5 mesh in the coarse mesh's density (Harris's energy), extrapolated from a smearing of 0.1 eV to none. For those each structure was given any symmetry that it had within 0.1 Å, and stretched to those datasets' lattice, which was relaxed at 800 eV. r²SCAN+rVV10, PBEsol and RPBE gave single points at those structures on the coarse mesh, stretched to each one's own lattice (for r²SCAN+rVV10 only to first order, by the pressure), and take r²SCAN's correction for the mesh and its force constants. Each relaxed its own gases and elements.", "search": "Between them the potentials found 9 forms and tried 54 paths. r²SCAN's runs on those that could matter numbered 9 for single points, 1 for relaxations and 4 for searches for saddles. Each new saddle that converged was followed down to its ends. Twenty random cases were searched again, harder and from another seed but with the same potentials. They gave no path that was over 0.02 eV (1%) lower. The guest may push out a host atom that stays near, but the crystal has no other defect. In a real film, grain boundaries are often much faster than the lattice.", "definitions": "A migration barrier is the highest saddle of the lowest path found on which the guest can travel without end in those directions, over its lowest form. Directions are on the conventional cell's three axes. The diffusivity is a lone interstitial's, from harmonic transition-state theory for each hop found, summed over the crystal's network of them. It counts only the guest's own vibrations, and leaves out the host's, tunnelling, recrossing, expansion, melting and changes of phase. The theory fails where a barrier is under a few kT, and an error of 0.1 eV is 0.75 decades at 400 °C. The activation energy and D₀ are those of the tangent to ln D against 1/kT. The permeability is the interstitials' steady flux times a film's thickness, with 1 bar of each named gas on one side and no guest on the other. It assumes a dilute solution, surfaces in equilibrium with the gases, and that no compound of the guest forms, so under a reactive gas it's only a coefficient, to be scaled down to the guest's real activity. A relaxation volume is the defect's swelling of the crystal at a fixed shape: the rise in the cell's pressure times its volume, over the bulk modulus for an even scaling of the perfect crystal. A free crystal's can differ much where the crystal is anisotropic or its atoms shift under pressure, and a small one even in sign. The strain energy is roughly what the even swelling would release, and hasn't been taken off.", "known_errors": "We found no sound measurement for this sort of guest and host, so these values are unchecked. In tests, a still finer mesh moved barriers by up to 0.04 eV (3%) in eight cases, harder datasets at 600 eV by up to 0.01 eV (1%) in six, and a self-consistent density by as much in five. The fine mesh's own correction can be 0.2 eV (about 10%), so the path that the coarse one chose may not be quite the lowest. The cell's size wasn't tested. Relaxation volumes come from the coarse mesh, and were up to 12% off for five interstitials, and probably about 20% for copper's vacancy, though one doubtful test gave 50%. A hop that seemed to lie well under the highest had only one single point, which can miss its top.", "doubts": ["In tests with spin in another program, r²SCAN gave this crystal moments, alone or around a vacancy, which are probably an error of that functional. These runs leave them out.", "Some of these results are doubtful; see the notes after them."], "host": {"name": "Pt", "structure": "face-centred cubic", "space_group": "Fm-3m (225)", "r²SCAN lattice constants, Å": [3.944, 3.944, 3.944], "r²SCAN bulk modulus, under a uniform stretch with no relaxation, GPa": 271, "supercell": "108 sites, about 12 Å or more from their images"}, "traps": "In r²SCAN, a vacancy binds this guest by 4.47 eV. With vacancies in equilibrium, r²SCAN has only about 10^-31 of the guests as interstitials at 400 °C. So a measured diffusivity would be that much lower, unless the guest moves faster with vacancies, which wasn't calculated. Such traps lower the effective diffusivity, but not the steady permeation by interstitials.", "values": {"migration barrier in all three dimensions, eV": {"static": {"r²SCAN": 0.48, "r²SCAN+rVV10": 0.5, "PBEsol": 0.52, "RPBE": 0.44}, "with zero-point energies": {"r²SCAN": 0.46, "r²SCAN+rVV10": 0.48, "PBEsol": 0.5, "RPBE": 0.42}}, "agreement": "r²SCAN, r²SCAN+rVV10, PBEsol and RPBE put the lowest static barrier from 0.44 to 0.52 eV, a spread of 17% of r²SCAN's value.", "diffusivity": {"log₁₀ D, with D in m²/s": {"100 °C": {"r²SCAN": -12.9, "r²SCAN+rVV10": -13.1, "PBEsol": -13.4, "RPBE": -12.3}, "400 °C": {"r²SCAN": -10.0, "r²SCAN+rVV10": -10.1, "PBEsol": -10.3, "RPBE": -9.6}, "800 °C": {"r²SCAN": -8.6, "r²SCAN+rVV10": -8.7, "PBEsol": -8.8, "RPBE": -8.4}}, "activation energy at 400 °C, eV": {"r²SCAN": 0.48, "r²SCAN+rVV10": 0.5, "PBEsol": 0.52, "RPBE": 0.44}, "log₁₀ D₀ at 400 °C, with D₀ in m²/s": {"r²SCAN": -6.4, "r²SCAN+rVV10": -6.4, "PBEsol": -6.4, "RPBE": -6.4}}, "log₁₀ of the permeability, in atoms m⁻¹ s⁻¹": {"under Br₂": {"100 °C": {"r²SCAN": -80.6, "r²SCAN+rVV10": -81.2, "PBEsol": -83.0, "RPBE": -77.7}, "400 °C": {"r²SCAN": -36.9, "r²SCAN+rVV10": -37.3, "PBEsol": -38.3, "RPBE": -35.3}, "800 °C": {"r²SCAN": -16.6, "r²SCAN+rVV10": -16.8, "PBEsol": -17.5, "RPBE": -15.6}}, "under HBr and H₂": {"100 °C": {"r²SCAN": -88.3, "r²SCAN+rVV10": -88.8, "PBEsol": -90.6, "RPBE": -84.6}, "400 °C": {"r²SCAN": -41.4, "r²SCAN+rVV10": -41.7, "PBEsol": -42.6, "RPBE": -39.3}, "800 °C": {"r²SCAN": -19.5, "r²SCAN+rVV10": -19.7, "PBEsol": -20.3, "RPBE": -18.3}}}}, "the lowest form, in r²SCAN": {"form": "The guest lies 1.7 Å from the nearest site, which is one of Pt.", "guest's nearest atoms' distances, Å": {"Pt": [2.23, 2.23, 2.23, 2.23]}, "guest's Bader charge, e": 0.24, "guest's Bader volume, Å³": 12.9, "quanta of the guest's vibrations, meV": [36, 36, 36], "relaxation volume, Å³": 31.9, "strain energy of the fixed cell, eV": 0.52, "atoms around the guest (x y z from it, Å)": "Pt -1.29 -1.29 1.29; Pt 1.29 -1.29 -1.29; Pt -1.29 1.29 -1.29; Pt 1.29 1.29 1.29; Pt -0.98 -2.98 -0.98; Pt 0.98 -2.98 0.98; Pt -2.98 -0.98 -0.98; Pt -0.98 -0.98 -2.98; Pt 0.98 -0.98 2.98; Pt 2.98 -0.98 0.98; Pt -2.98 0.98 0.98; Pt -0.98 0.98 2.98; Pt 0.98 0.98 -2.98; Pt 2.98 0.98 -0.98; Pt -0.98 2.98 0.98; Pt 0.98 2.98 -0.98"}, "the highest saddle for travel in all three dimensions, in r²SCAN": {"on a hop in which": "the guest moves 1.09 Å", "form": "The guest lies 1.45 Å from the nearest site, which is one of Pt. Sites with no atom of their own within 0.7 Å: Pt (1.5 Å from the guest), Pt (1.5 Å from the guest). An atom of Pt (2.3 Å from the guest) lies off the sites, or shares one. An atom of Pt (2.3 Å from the guest) lies off the sites, or shares one.", "guest's nearest atoms' distances, Å": {"Pt": [2.25, 2.25, 2.35, 2.49, 2.65, 2.87, 2.93, 2.93]}, "guest's Bader charge, e": 0.12, "guest's Bader volume, Å³": 13.3, "quanta of the guest's vibrations across the path, meV": [26, 40], "relaxation volume, Å³": 33.1, "strain energy of the fixed cell, eV": 0.56, "atoms around the guest (x y z from it, Å)": "Pt 1.05 -1.98 0.23; Pt -1.98 1.05 0.23; Pt 0.89 0.89 -1.98; Pt 0.81 0.81 2.21; Pt -1.33 -1.33 -1.87; Pt -1.30 -1.30 2.21; Pt 2.82 0.78 0.17; Pt 0.78 2.82 0.17; Pt 2.69 -1.24 -1.78; Pt -1.24 2.69 -1.78"}, "path": {"about": "These hops can be repeated without end, with any steps between forms that differ by under 0.35 Å, which are taken to have no barrier and aren't listed. Energies here are r²SCAN's with the quicker settings, which can be 0.1 eV or more off, over form A, which is the lowest. A form with no energy wasn't fully relaxed in DFT, and its shape may be a learned potential's.", "forms": {"A": {"energy, eV": 0.0, "form": "The guest lies 1.7 Å from the nearest site, which is one of Pt.", "guest's nearest atoms' distances, Å": {"Pt": [2.23, 2.23, 2.23, 2.23]}}, "B": {"energy, eV": null, "form": "The guest lies 1.47 Å from the nearest site, which is one of Pt. Sites with no atom of their own within 0.7 Å: Pt (1.5 Å from the guest), Pt (1.5 Å from the guest). An atom of Pt (2.3 Å from the guest) lies off the sites, or shares one. An atom of Pt (2.3 Å from the guest) lies off the sites, or shares one.", "guest's nearest atoms' distances, Å": {"Pt": [2.26, 2.26, 2.39, 2.39, 2.83, 2.83, 2.85, 2.85]}}}, "hops": [{"from": "A", "to": "B", "in which": "the guest moves 1.09 Å", "top, eV": 0.52}, {"from": "B", "to": "A", "in which": "the guest moves 1.09 Å", "top, eV": 0.52}]}, "notes_on_the_results": {"doubts": ["The fixed cell holds 0.52 eV of strain with the lowest interstitial, and in a larger one its energy would probably be lower by half of that or more.", "The fixed cell holds 0.56 eV of strain with the highest saddle, and in a larger one its energy would probably be lower by half of that or more."]}, "run_times": ["a perfect crystal, relaxed in r²SCAN in VASP, 3 runs (1 atoms): 50 to 105 s each on 32 vCPUs (AMD EPYC).", "a perfect crystal, relaxed in PBEsol in VASP, 2 runs (1 atoms): 38 to 56 s each on 32 vCPUs (AMD EPYC).", "a perfect crystal, relaxed in RPBE in VASP, 2 runs (1 atoms): 44 to 72 s each on 32 vCPUs (AMD EPYC).", "a perfect crystal, relaxed in r²SCAN+rVV10 in VASP, 2 runs (1 atoms): 81 to 87 s each on 32 vCPUs (AMD EPYC).", "a reference gas, relaxed in r²SCAN in VASP, with its vibrations, 3 runs (2 atoms): 171 to 225 s each on 16 vCPUs (AMD EPYC).", "a reference gas, relaxed in PBEsol in VASP, with its vibrations, 3 runs (2 atoms): 78 to 195 s each on 16 vCPUs (AMD EPYC).", "a reference gas, relaxed in RPBE in VASP, with its vibrations, 3 runs (2 atoms): 80 to 177 s each on 16 vCPUs (AMD EPYC).", "a reference gas, relaxed in r²SCAN+rVV10 in VASP, with its vibrations, 3 runs (2 atoms): 389 to 766 s each on 16 vCPUs (AMD EPYC).", "single points in r²SCAN and r²SCAN+rVV10 in VASP, with Bader charges by critic2, and r²SCAN's levels on the fine mesh, 3 runs (108 to 109 atoms): 2,286 to 5,316 s each on 32 vCPUs (AMD EPYC).", "a PBEsol single point in VASP, on the coarse mesh, 3 runs (108 to 109 atoms): 779 to 1,124 s each on 16 vCPUs (AMD EPYC, Intel Xeon).", "a RPBE single point in VASP, on the coarse mesh, 3 runs (108 to 109 atoms): 846 to 1,084 s each on 16 vCPUs (AMD EPYC).", "a search for forms and paths with the learned potential PET-OMat-S 1.0, which only proposes structures (109 atoms): 392 s on 8 vCPUs (Intel Xeon).", "a search for forms and paths with the learned potential PET-MAD-S 1.6, which only proposes structures (109 atoms): 555 s on 8 vCPUs (Intel Xeon).", "the choice of the next runs, with any further paths from the learned potential PET-OMat-S 1.0, 7 runs: 2 to 22 s each on 4 vCPUs (AMD EPYC, Intel Xeon).", "a r²SCAN single point in VASP, to screen a proposed structure, 9 runs (109 atoms): 768 to 4,654 s each on 16 vCPUs (AMD EPYC).", "a r²SCAN relaxation in VASP, with the guest's force constants (109 atoms): 1,633 s on 32 vCPUs (AMD EPYC).", "a r²SCAN search for a saddle in VASP, with the guest's force constants and a descent to its ends, 3 runs (109 atoms): 4,365 to 10,570 s each on 32 vCPUs (AMD EPYC, Intel Xeon).", "a r²SCAN search for a saddle in VASP, from an elastic band, with the guest's force constants and a descent to its ends (109 atoms): 14,663 s on 32 vCPUs (AMD EPYC).", "PBEsol single points in VASP, with and without spin, 2 runs (109 atoms): 2,104 to 2,236 s each on 16 vCPUs (AMD EPYC)."]}